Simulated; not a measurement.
{"material": "Fm-3m KBr(110) on R-3 CaPtF₆(01-12)", "family": "junctions of semiconductors and insulators", "design": {"substrate": "CaPtF6", "film": "KBr", "fit": 1}, "method": "One abrupt interface between two stoichiometric slabs in vacuum, at 0 K, with the film strained to the substrate. Indices are on the axes of each space group's standard setting. Each crystal was relaxed beforehand in r²SCAN+rVV10 in VASP. The learned potential PET-MAD ranked its faces and endings, and with D3 chose the arrangement, and but for magnetic metals and some other magnets set the film's thinning and inner displacements and each slab's far face, which DFT holds as they are. r²SCAN+rVV10 in our DFT code (PAW, 480 eV, dipole correction) relaxed up to 6 Å on each side of the interface, and the same atoms of each slab alone, for up to three pairs of endings. The values are those of the pair with the highest work of separation less the cost of its two cuts, which is the potential's less what the bare slabs gain in DFT. Band edges are those of the unstrained bulk crystals in HSE06, plus any spin–orbit shift from r²SCAN in VASP, lined up by the atoms' potentials in each slab's middle, and followed to the interface along any field there.", "check_against_measurements": {"summary": "The valence offsets were compared with published measurements on 103 pairs, whatever face was measured, and the conduction offsets on 40, many of them derived from measured gaps. They were 0.91 and 0.93 eV off (root mean square). Half of the valence offsets were within 0.38 eV, but 19 missed by over 1 eV, and the worst by 3.9 eV. Sorted afterwards, those with a face that is said to be made neutral by a partly filled plane, or with a warning of a field, did no better than predicting no change, and those with a gap of over 6 eV were about 1.2 eV off. The work and the dipole are unchecked. About a fifth of the library was added after this comparison: most of its magnets, ordered alloys and semimetals, every crystal of over 24 atoms, and those with Pr, Nd or a noble gas.", "properties": {"valence offset": {"bar": "missed, with a mean error in a change of 0.92 eV, against a bar of 0.35 and 1.76 for predicting no change", "least_change_taken_as_resolved": "0.95 eV"}, "conduction offset": {"bar": "missed, with a mean error in a change of 0.70 eV, against a bar of 0.35 and 1.42 for predicting no change", "least_change_taken_as_resolved": "0.95 eV"}}}, "known_limit": "Our DFT code often warns that a k-mesh, which is shifted off Γ, lacks the crystal's symmetry. For 107 bulk crystals with that warning, the HSE06 gaps were within 0.1 eV of VASP's. Its effect on the slabs is untested.", "warnings": ["Nothing tests how far the two crystals would react in time, or whether this interface could be grown. Other faces, endings or oxygen contents can give very different values."], "caution": "Some of these results are doubtful; see the notes after them.", "substrate": {"formula": "CaPtF6", "space_group": "R-3", "lattice_lengths_A": [5.068, 5.068, 14.946], "face": "(01-12)", "cells_in_the_ending": 1, "outer_planes_before_relaxing": "F, F₂ at 1.1 Å, CaPt at 1.7 Å, F₂ at 2.4 Å", "on_the_relaxed_bare_face": "each element's outermost atom lies at a depth of 0.0 Å for F, 1.7 Å for Pt and 1.7 Å for Ca", "hse06_gap_eV": 4.65, "r2scan_rvv10_gap_without_spin_orbit_coupling_eV": 3.16, "spin_orbit_coupling_included": true, "bare_ionisation_energy_eV": 9.43, "bare_electron_affinity_eV": 4.78}, "film": {"formula": "KBr", "space_group": "Fm-3m", "lattice_lengths_A": [6.545, 6.545, 6.545], "face": "(110)", "cells_in_the_ending": 1, "outer_planes_before_relaxing": "KBr, KBr at 2.3 Å", "on_the_relaxed_bare_face": "each element's outermost atom lies at a depth of 0.0 Å for Br and 0.1 Å for K", "note": "The lattice lengths are the unstrained crystal's, and the bare levels the strained film's.", "hse06_gap_eV": 5.52, "r2scan_rvv10_gap_without_spin_orbit_coupling_eV": 5.05, "spin_orbit_coupling_included": true, "bare_ionisation_energy_eV": 6.47, "bare_electron_affinity_eV": 0.95}, "fit": "4 cells of KBr(110) on 4 of CaPtF₆(01-12), with [1-1-2] along [20-2-1], in 117.1 Å² and 224 atoms; the film is strained by +1.5% and −4.7% in the plane and +1.8% along its normal", "values": {"valence_offset_eV": 1.88, "conduction_offset_eV": 2.75, "work_of_separation_J_per_m2": 0.38, "shortest_distance_across_A": 2.48, "interface_dipole_eV": -1.08, "alignment": "staggered (type II), with the lower conduction edge in CaPtF₆ and the higher valence edge in KBr"}, "standard_errors": {}, "definitions": {"valence_offset_eV": "The film's valence edge less the substrate's.", "conduction_offset_eV": "The film's conduction edge less the substrate's.", "work_of_separation_J_per_m2": "The energy to part the interface into two relaxed slabs, with the film still strained.", "shortest_distance_across_A": "The shortest distance between an atom of the substrate and one of the film.", "interface_dipole_eV": "How far joining raises the film's levels against the substrate's, from where a common vacuum level puts them."}, "search": ["the learned potential PET-MAD, with D3's dispersion, relaxed 32 placings, and has a work of separation of 0.55 J/m² for this one", "CaPtF₆ ends, before relaxing and in one cell of its face, in F, F₂ at 1.1 Å, CaPt at 1.7 Å, F₂ at 2.4 Å", "KBr ends, before relaxing and in one cell of its face, in KBr, KBr at 2.3 Å"], "other_endings": [], "bonding": "shortest distance across 2.48 Å (K–F, the film's atom first); contacts within 1.17 times their covalent radii and 0.7 Å of both atoms' shortest: K–F 6.8 per nm² at 2.48–2.97 Å, Br–Ca 2.6 per nm² at 2.83–2.98 Å", "structure": {"cell_A": [[5.068, 5.777, 0.0], [-10.135, 11.555, 0.0], [0.0, 0.0, 50.4]], "symbols": "F F F Ca Pt F F F F F F Ca Pt F F F F F F Ca Pt F F F F F F Ca Pt F F F F F F Ca Pt F F F F F F Ca Pt F F F F F F Ca Pt F F F F F F Ca Pt F F F F F F Ca Pt F F F F F F Ca Pt F F F F F F Ca Pt F F F F F F Ca Pt F F F F F F Ca Pt F F F F F F Ca Pt F F F F F F Ca Pt F F F F F F Ca Pt F F F F F F Ca Pt F F F F F F Ca Pt F F F F F F Ca Pt F F F F F F Ca Pt F F F K Br K Br K Br K Br K Br K Br K Br K Br K Br K Br K Br K Br K Br K Br K Br K Br K Br K Br K Br K Br K Br K Br K Br K Br K Br K Br K Br K Br K Br K Br K Br K Br", "substrate_atoms": 160, "positions_from_the_learned_potential_A": [[-1.6, 6.0, 7.01], [-4.0, 6.59, 8.08], [-3.18, 9.69, 8.03], [-4.93, 8.46, 8.8], [-2.44, 11.38, 8.67], [-1.72, 7.29, 9.32], [-0.89, 10.38, 9.25], [-3.29, 10.96, 10.41], [-4.18, 8.1, 10.83], [-1.55, 8.74, 11.87], [-0.71, 6.08, 11.91], [-2.53, 10.67, 12.53], [-5.07, 7.78, 12.53], [-4.36, 9.48, 13.15], [-3.5, 6.82, 13.19], [-0.86, 7.44, 14.25], [-1.68, 10.33, 14.6], [-4.1, 10.95, 15.66], [-3.24, 8.29, 15.7], [-5.07, 7.11, 16.32], [-2.53, 10.0, 16.32], [-1.83, 5.93, 16.94], [-0.97, 9.04, 16.98], [-3.39, 9.67, 18.03], [-4.21, 6.78, 18.38], [-1.56, 7.4, 19.44], [-0.71, 10.52, 19.48], [-2.52, 9.34, 20.12], [-5.07, 6.44, 20.1], [-4.32, 8.12, 20.76], [-3.53, 11.26, 20.8], [-0.91, 6.14, 21.78], [-1.64, 9.13, 22.26], [-3.68, 10.01, 23.68], [-2.93, 7.32, 23.53], [-4.6, 5.91, 23.66], [-2.12, 8.97, 24.15], [-1.23, 10.61, 24.73], [-0.64, 7.78, 24.62], [-2.53, 8.91, 26.05], [-1.6, 11.77, 7.01], [-4.0, 12.36, 8.08], [-8.25, 9.69, 8.03], [-4.93, 14.24, 8.8], [-7.51, 11.38, 8.67], [-1.72, 13.06, 9.32], [-5.95, 10.38, 9.25], [-8.35, 10.96, 10.41], [-4.18, 13.88, 10.83], [-6.61, 8.74, 11.87], [-0.71, 11.86, 11.91], [-7.6, 10.67, 12.53], [-5.07, 13.55, 12.53], [-4.36, 15.26, 13.15], [-3.5, 12.6, 13.19], [-5.92, 7.44, 14.25], [-6.75, 10.33, 14.6], [-9.17, 10.95, 15.66], [-3.24, 14.07, 15.7], [-5.07, 12.89, 16.32], [-7.6, 10.0, 16.32], [-1.83, 11.7, 16.94], [-6.04, 9.04, 16.98], [-8.46, 9.67, 18.03], [-4.21, 12.55, 18.38], [-1.56, 13.18, 19.44], [-5.78, 10.52, 19.48], [-7.6, 9.33, 20.08], [-5.07, 12.22, 20.1], [-4.36, 13.91, 20.76], [-8.58, 11.24, 20.74], [-0.83, 11.91, 21.84], [-6.66, 8.97, 22.12], [-3.92, 15.39, 23.42], [-2.94, 12.82, 23.5], [-4.91, 11.85, 23.82], [-7.31, 8.79, 23.95], [-6.61, 10.53, 24.45], [-5.68, 7.86, 24.5], [-2.87, 14.48, 25.77], [-6.67, 11.77, 7.01], [-9.07, 12.36, 8.08], [1.88, 3.91, 8.03], [0.14, 2.68, 8.8], [2.62, 5.6, 8.67], [-6.79, 13.06, 9.32], [-5.95, 16.16, 9.25], [1.78, 5.18, 10.41], [0.89, 2.33, 10.83], [-6.61, 14.52, 11.87], [-5.78, 11.86, 11.91], [2.53, 4.89, 12.53], [0.0, 2.0, 12.53], [0.71, 3.7, 13.15], [-8.57, 12.6, 13.19], [-5.92, 13.22, 14.25], [3.39, 4.55, 14.6], [0.97, 5.18, 15.66], [1.83, 2.52, 15.7], [0.0, 1.33, 16.32], [2.53, 4.22, 16.32], [-6.89, 11.7, 16.94], [-6.04, 14.82, 16.98], [1.68, 3.89, 18.03], [0.86, 1.0, 18.38], [-6.63, 13.18, 19.44], [-5.78, 16.29, 19.48], [2.53, 3.55, 20.09], [0.0, 0.66, 20.09], [0.73, 2.35, 20.72], [1.53, 5.45, 20.75], [-5.91, 11.92, 21.83], [-7.0, 14.81, 22.3], [0.63, 3.63, 23.33], [-8.49, 12.5, 23.37], [4.74, 5.45, 23.87], [2.22, 2.7, 23.95], [2.7, 4.5, 24.58], [-6.28, 13.45, 24.62], [1.44, 2.19, 25.64], [3.46, 6.0, 7.01], [1.07, 6.59, 8.08], [-3.18, 3.91, 8.03], [0.14, 8.46, 8.8], [-2.44, 5.6, 8.67], [3.35, 7.29, 9.32], [-0.89, 4.61, 9.25], [-3.29, 5.18, 10.41], [0.89, 8.1, 10.83], [-1.55, 2.97, 11.87], [4.36, 6.08, 11.91], [-2.53, 4.89, 12.53], [0.0, 7.78, 12.53], [0.71, 9.48, 13.15], [1.56, 6.82, 13.19], [-0.86, 1.67, 14.25], [-1.68, 4.55, 14.6], [-4.1, 5.18, 15.66], [1.83, 8.29, 15.7], [0.0, 7.11, 16.32], [-2.53, 4.22, 16.32], [3.24, 5.93, 16.94], [-0.97, 3.27, 16.98], [-3.39, 3.89, 18.03], [0.86, 6.78, 18.38], [3.5, 7.4, 19.44], [-0.71, 4.74, 19.48], [-2.55, 3.55, 20.04], [-0.01, 6.44, 20.08], [0.7, 8.15, 20.69], [-3.54, 5.48, 20.86], [4.2, 6.05, 21.79], [-1.76, 3.31, 22.11], [0.94, 9.5, 23.3], [1.81, 6.81, 23.07], [-0.09, 5.72, 23.74], [2.53, 8.47, 23.78], [-1.87, 4.43, 24.41], [-0.96, 1.72, 24.32], [1.79, 7.71, 25.41], [-4.98, 14.2, 43.33], [-8.15, 13.48, 43.39], [1.35, 4.09, 41.1], [-4.35, 12.04, 41.06], [-4.99, 14.2, 38.71], [-8.15, 13.48, 38.71], [-7.52, 11.31, 36.35], [-5.62, 16.37, 36.35], [-4.99, 14.2, 33.99], [-8.15, 13.48, 33.99], [-7.52, 11.31, 31.64], [-4.35, 12.03, 31.64], [-4.84, 14.09, 29.11], [-8.0, 13.5, 29.4], [-7.54, 11.47, 26.82], [-4.49, 11.75, 26.78], [3.88, 6.98, 43.33], [0.72, 6.26, 43.39], [0.09, 8.43, 41.1], [-5.61, 16.37, 41.06], [3.88, 6.98, 38.71], [0.72, 6.26, 38.71], [1.35, 4.09, 36.35], [-1.82, 3.37, 36.35], [3.88, 6.98, 33.99], [0.72, 6.26, 33.99], [1.35, 4.09, 31.64], [-5.62, 16.37, 31.64], [4.01, 6.95, 29.28], [0.72, 6.44, 29.31], [1.69, 4.24, 27.21], [-5.4, 16.43, 26.88], [-2.45, 5.53, 43.33], [-0.55, 10.59, 43.39], [-1.18, 12.76, 41.1], [-1.81, 3.37, 41.06], [-2.45, 5.53, 38.71], [-0.55, 10.59, 38.71], [0.08, 8.42, 36.35], [-3.08, 7.7, 36.35], [-2.45, 5.53, 33.99], [-0.55, 10.59, 33.99], [0.08, 8.42, 31.64], [-1.82, 3.37, 31.64], [-2.46, 5.5, 29.35], [-0.8, 10.54, 29.44], [0.26, 8.86, 26.97], [-1.29, 3.5, 27.35], [-3.72, 9.86, 43.33], [-6.88, 9.15, 43.39], [-7.51, 11.31, 41.1], [-3.08, 7.7, 41.06], [-3.72, 9.87, 38.71], [-6.89, 9.15, 38.71], [-1.18, 12.76, 36.35], [-4.35, 12.03, 36.35], [-3.72, 9.87, 33.99], [-6.89, 9.15, 33.99], [-1.18, 12.76, 31.64], [-3.08, 7.7, 31.64], [-3.65, 9.21, 28.5], [-6.8, 9.15, 29.27], [-1.56, 12.59, 26.93], [-3.69, 6.12, 26.46]], "relaxed_positions_A": [[-1.6, 6.0, 7.01], [-4.0, 6.59, 8.08], [-3.18, 9.69, 8.03], [-4.93, 8.46, 8.8], [-2.44, 11.38, 8.67], [-1.72, 7.29, 9.32], [-0.89, 10.38, 9.25], [-3.29, 10.96, 10.41], [-4.18, 8.1, 10.83], [-1.55, 8.74, 11.87], [-0.71, 6.08, 11.91], [-2.53, 10.67, 12.53], [-5.07, 7.78, 12.53], [-4.36, 9.48, 13.15], [-3.5, 6.82, 13.19], [-0.86, 7.44, 14.25], [-1.68, 10.33, 14.6], [-4.1, 10.95, 15.66], [-3.24, 8.29, 15.7], [-5.07, 7.11, 16.32], [-2.53, 10.0, 16.32], [-1.83, 5.93, 16.94], [-0.97, 9.04, 16.98], [-3.39, 9.67, 18.03], [-4.21, 6.78, 18.38], [-1.56, 7.4, 19.44], [-0.71, 10.52, 19.48], [-2.52, 9.33, 20.13], [-5.07, 6.44, 20.1], [-4.33, 8.13, 20.72], [-3.51, 11.28, 20.75], [-0.87, 6.12, 21.79], [-1.62, 9.11, 22.17], [-3.75, 9.97, 23.5], [-2.98, 7.29, 23.4], [-4.64, 5.9, 23.74], [-2.2, 8.95, 24.04], [-1.35, 10.6, 24.63], [-0.71, 7.81, 24.57], [-2.71, 8.87, 25.88], [-1.6, 11.77, 7.01], [-4.0, 12.36, 8.08], [-8.25, 9.69, 8.03], [-4.93, 14.24, 8.8], [-7.51, 11.38, 8.67], [-1.72, 13.06, 9.32], [-5.95, 10.38, 9.25], [-8.35, 10.96, 10.41], [-4.18, 13.88, 10.83], [-6.61, 8.74, 11.87], [-0.71, 11.86, 11.91], [-7.6, 10.67, 12.53], [-5.07, 13.55, 12.53], [-4.36, 15.26, 13.15], [-3.5, 12.6, 13.19], [-5.92, 7.44, 14.25], [-6.75, 10.33, 14.6], [-9.17, 10.95, 15.66], [-3.24, 14.07, 15.7], [-5.07, 12.89, 16.32], [-7.6, 10.0, 16.32], [-1.83, 11.7, 16.94], [-6.04, 9.04, 16.98], [-8.46, 9.67, 18.03], [-4.21, 12.55, 18.38], [-1.56, 13.18, 19.44], [-5.78, 10.52, 19.48], [-7.6, 9.33, 20.09], [-5.07, 12.22, 20.1], [-4.36, 13.92, 20.73], [-8.57, 11.25, 20.72], [-0.81, 11.91, 21.83], [-6.63, 9.01, 22.08], [-3.93, 15.43, 23.31], [-3.01, 12.86, 23.36], [-4.89, 11.82, 23.93], [-7.35, 8.79, 23.88], [-6.65, 10.52, 24.45], [-5.75, 7.85, 24.46], [-2.96, 14.42, 25.67], [-6.67, 11.77, 7.01], [-9.07, 12.36, 8.08], [1.88, 3.91, 8.03], [0.14, 2.68, 8.8], [2.62, 5.6, 8.67], [-6.79, 13.06, 9.32], [-5.95, 16.16, 9.25], [1.78, 5.18, 10.41], [0.89, 2.33, 10.83], [-6.61, 14.52, 11.87], [-5.78, 11.86, 11.91], [2.53, 4.89, 12.53], [0.0, 2.0, 12.53], [0.71, 3.7, 13.15], [-8.57, 12.6, 13.19], [-5.92, 13.22, 14.25], [3.39, 4.55, 14.6], [0.97, 5.18, 15.66], [1.83, 2.52, 15.7], [0.0, 1.33, 16.32], [2.53, 4.22, 16.32], [-6.89, 11.7, 16.94], [-6.04, 14.82, 16.98], [1.68, 3.89, 18.03], [0.86, 1.0, 18.38], [-6.63, 13.18, 19.44], [-5.78, 16.29, 19.48], [2.54, 3.54, 20.09], [-0.0, 0.66, 20.09], [0.72, 2.35, 20.71], [1.54, 5.46, 20.72], [-5.86, 11.93, 21.85], [-7.01, 14.79, 22.25], [0.64, 3.67, 23.29], [-8.51, 12.52, 23.34], [4.78, 5.49, 23.94], [2.21, 2.73, 23.91], [2.71, 4.52, 24.51], [-6.29, 13.45, 24.56], [1.44, 2.24, 25.6], [3.46, 6.0, 7.01], [1.07, 6.59, 8.08], [-3.18, 3.91, 8.03], [0.14, 8.46, 8.8], [-2.44, 5.6, 8.67], [3.35, 7.29, 9.32], [-0.89, 4.61, 9.25], [-3.29, 5.18, 10.41], [0.89, 8.1, 10.83], [-1.55, 2.97, 11.87], [4.36, 6.08, 11.91], [-2.53, 4.89, 12.53], [0.0, 7.78, 12.53], [0.71, 9.48, 13.15], [1.56, 6.82, 13.19], [-0.86, 1.67, 14.25], [-1.68, 4.55, 14.6], [-4.1, 5.18, 15.66], [1.83, 8.29, 15.7], [0.0, 7.11, 16.32], [-2.53, 4.22, 16.32], [3.24, 5.93, 16.94], [-0.97, 3.27, 16.98], [-3.39, 3.89, 18.03], [0.86, 6.78, 18.38], [3.5, 7.4, 19.44], [-0.71, 4.74, 19.48], [-2.55, 3.56, 20.05], [-0.0, 6.44, 20.08], [0.7, 8.14, 20.68], [-3.52, 5.49, 20.8], [4.23, 6.04, 21.8], [-1.74, 3.27, 22.06], [0.94, 9.52, 23.21], [1.78, 6.82, 23.04], [-0.08, 5.75, 23.82], [2.5, 8.49, 23.73], [-1.89, 4.45, 24.32], [-0.99, 1.74, 24.27], [1.71, 7.78, 25.34], [-4.97, 14.2, 43.4], [-8.14, 13.48, 43.46], [1.37, 4.09, 41.17], [-4.33, 12.04, 41.13], [-4.97, 14.2, 38.77], [-8.14, 13.48, 38.77], [-7.5, 11.31, 36.41], [-5.6, 16.37, 36.41], [-4.97, 14.2, 34.06], [-8.14, 13.48, 34.06], [-7.5, 11.31, 31.7], [-4.34, 12.03, 31.7], [-4.88, 14.15, 29.26], [-7.99, 13.47, 29.41], [-7.52, 11.48, 26.9], [-4.45, 11.73, 26.82], [3.9, 6.98, 43.4], [0.73, 6.26, 43.46], [0.1, 8.42, 41.17], [-5.6, 16.37, 41.13], [3.9, 6.98, 38.77], [0.73, 6.26, 38.77], [1.36, 4.09, 36.41], [-1.8, 3.37, 36.41], [3.9, 6.98, 34.06], [0.73, 6.26, 34.06], [1.36, 4.09, 31.7], [-5.6, 16.37, 31.7], [4.02, 6.98, 29.37], [0.76, 6.45, 29.32], [1.68, 4.21, 27.28], [-5.4, 16.45, 26.86], [-2.44, 5.53, 43.4], [-0.54, 10.59, 43.46], [-1.16, 12.76, 41.17], [-1.8, 3.37, 41.13], [-2.44, 5.53, 38.77], [-0.54, 10.59, 38.77], [0.1, 8.42, 36.41], [-3.07, 7.7, 36.41], [-2.44, 5.53, 34.06], [-0.54, 10.59, 34.06], [0.1, 8.42, 31.7], [-1.8, 3.37, 31.7], [-2.42, 5.49, 29.36], [-0.72, 10.61, 29.46], [0.25, 8.82, 27.06], [-1.28, 3.46, 27.32], [-3.7, 9.86, 43.4], [-6.87, 9.15, 43.46], [-7.5, 11.31, 41.17], [-3.06, 7.7, 41.13], [-3.7, 9.87, 38.77], [-6.87, 9.14, 38.77], [-1.17, 12.76, 36.41], [-4.34, 12.03, 36.41], [-3.7, 9.87, 34.06], [-6.87, 9.14, 34.06], [-1.17, 12.76, 31.7], [-3.07, 7.7, 31.7], [-3.73, 9.65, 29.17], [-6.87, 9.19, 29.3], [-1.51, 12.74, 27.03], [-3.74, 6.03, 26.42]], "largest_force_eV_per_A": 0.076}, "notes_on_the_results": {"warnings": ["The joined cell has rearranged, moving an atom of Br in KBr by 1.9 Å, and another search could end elsewhere."]}, "run_times": ["structure search with the learned potential PET-MAD and D3 (224 atoms): 557 s on 16 vCPUs (Intel Xeon).", "r²SCAN+rVV10 potentials and edges of a bulk crystal in our DFT code, 2 runs (2 to 8 atoms): 4 to 10 s each on 16 vCPUs (AMD EPYC, Intel Xeon).", "HSE06 band edges of a bulk crystal in our DFT code, 2 runs (2 to 8 atoms): 7 to 13 s each on 16 vCPUs (AMD EPYC, Intel Xeon).", "r²SCAN+rVV10 relaxation of a slab in our DFT code, 3 runs (64 to 224 atoms): 37 to 1,091 s each on 16 vCPUs (Intel Xeon).", "r²SCAN+rVV10 single point of a slab in our DFT code, 3 runs (64 to 224 atoms): 33 to 739 s each on 16 vCPUs (Intel Xeon)."]}